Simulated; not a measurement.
{"reaction": "In(CH3)F2 + HF → InF3 + CH4", "what": "Protolysis in the gas: the F of HF takes the place of CH3 on In, and that leaves with its H.", "about": "One reaction of two uncharged molecules in the gas. The first is a precursor for atomic layer or chemical vapour deposition, a fragment of one or the product of its earlier exchanges, and the other a co-reactant, etchant, by-product or radical that it may meet. Such reactions run where doses overlap, and are only analogues of those on a surface. The reaction was listed by rule, so the same pair may react faster in another way, and its molecules may never have been made. Each is taken as a monomer, though some, such as BH3 and many of Al's, dimerise. Formulas show which atoms are joined, and no multiple bonds.", "method": {"program": "PySCF 2.15.1, in Gaussian basis sets with density fitting. Elements beyond Kr have scalar-relativistic core potentials, and lighter ones no relativity.", "search": "The learned potential OrbMol-v2 searched each molecule's shapes, conformers and spins. It sought the path from random guesses with the bonds half made, and by drawing the free molecules together, and followed each saddle down on both sides. Isomers of one complex are taken to interconvert freely.", "structures": "The lowest few forms of each molecule and the lowest path's saddles were relaxed in ωB97X-D3(BJ), in def2-TZVP with def2-SVP on C and H. So were that path's intermediates, and the reactants' complex and the deepest one where the potential binds them by over 34 kJ/mol, in one whole spin. That functional also gave the harmonic vibrations (by finite differences), the dipoles, the Mayer bond orders and the Hirshfeld charges, whose free atoms are spherical, spin-restricted Hartree–Fock ones.", "energies": "Single points on those structures in def2-TZVPD, with no counterpoise correction. ωB97M-V is the main method, and each molecule has the spin that is lowest in it. Open shells are unrestricted, and so is a singlet saddle, pair's complex or molecule with a partly filled d shell, where ωB97X-D3(BJ) finds that lower. Those states were tested for stability only in that functional, from which the others start. The d⁰ molecules of Cr, Ru and Os were tested too, unless a doubt says otherwise, but are taken as open shells only where all four functionals prefer that by 8 kJ/mol or more, since exact exchange favours it. Other singlet molecules are restricted and untested. r²SCAN has no exact exchange, and usually puts barriers too low. Spin–orbit coupling is left out, but for the levels of free O, OH and halogen atoms, which are from separate first-order PBE0 runs in our DFT code.", "CCSD(T)": "On restricted Hartree–Fock orbitals with a frozen core, in def2-TZVPP, plus MP2's change on going to def2-QZVPP. It isn't extrapolated to a complete basis. Transition metals' outer s and p shells, and the d shells of Ga to Br and In to I, are correlated in these valence bases with no counterpoise correction, which overbinds their saddles and complexes (by up to 26 kJ/mol, or 39%, in a few tests in MP2).", "thermal_terms": "Ideal gases at 1 bar, of rigid rotors with unscaled harmonic vibrations, each in one conformer. The entropy of modes under about 100 cm⁻¹ is damped by Grimme's formula. All the methods share these terms.", "rates": "Transition-state theory from the free reactants over each saddle, with Eckart's tunnelling. That is in series with their meeting, as hard spheres 5 Å across, and with the products' parting, by detailed balance with such a meeting (or for a single product, with its falling apart at kT/h). They're forward rates, in the limit of high pressure, with any complex in a steady state. An error of 10 kJ/mol changes one eightfold at 300 °C. The shared entropies' error can be tenfold too, and isn't in the spread."}, "known_errors": ["Against measurements on small molecules, ωB97M-V missed three of our five marks. Its reaction enthalpies are off by 7 kJ/mol on average (8%) in 27 cases with no transition metal, which passed, and by 20 (24%) in 14 with one, which missed. Its 16 rates of abstraction are off threefold on average, which passed. Its 12 other rates are off twentyfold, and their changes between like cases by 106%, which missed. The worst are its only two of transition metals: Ti(NMe2)4 with NH3 is ten million times too slow, for no known reason, and Fe(CO)4 with H2, which changes spin, 20,000 times too fast. Its 20 activation energies are off by 7 kJ/mol (42%), which missed. In that order CCSD(T), which lacks that Ti case, is off by 6%, 16%, elevenfold, eightfold and 21%. Four more cases have no calculated rate. Nearly all the rates are of silanes and germanes, and none is of Mo, W, Ru, Rh or Ir, nor of an exchange between centres, a silylation, an addition to an oxo or a transfer of O.", "In 47 random cases with a rate, most of them small, a separate search from other random starts gave one over ten times higher in 1 (2%), by 300,000 times, and over ten times lower in 2.", "DFT refines only the potential's lowest saddle for a stage, unless that fails. "], "molecules": {"In(CH3)F2": {"spin": "singlet", "reacting_bonds": ["In–C 2.11 Å, order 1.10"], "charges_e": ["In +0.81"], "dipole_D": 4.62, "symmetry_number": 2}, "HF": {"spin": "singlet", "reacting_bonds": ["H–F 0.93 Å, order 0.97"], "dipole_D": 1.9, "symmetry_number": 1}, "InF3": {"spin": "singlet", "reacting_bonds": ["In–F 1.92 Å, order 0.91"], "charges_e": ["In +0.99"], "dipole_D": 0.01, "symmetry_number": 6}, "CH4": {"spin": "singlet", "reacting_bonds": ["H–C 1.10 Å, order 1.00"], "dipole_D": 0.0, "symmetry_number": 12}}, "reaction_enthalpy_at_298_K_kJ_mol": {"ωB97M-V": -30.2, "PW6B95-D3(BJ)": -30.7, "PBE0-D3(BJ)": -24.8, "r²SCAN-D4": -37.2, "CCSD(T)": -27.3, "range": "12.4 kJ/mol, 41% of their mean size", "signs": "agree"}, "of_which_zero_point_kJ_mol": 3.7, "reaction_entropy_at_298_K_J_mol_K": -19.0, "ωB97M-V_reaction_free_energy_at_1_bar_kJ_mol": {"100 °C": -23.4, "200 °C": -21.8, "300 °C": -19.9, "400 °C": -18.0}, "paths": [{"whole_spin": "singlet", "tries": 192, "path": "The lowest found. A lower one may exist.", "stages": [{"saddle_between": "the reactants' complex and the products' complex, by descents in DFT", "imaginary_mode_cm-1": "1212i", "enthalpy_over_the_free_reactants_at_298_K_kJ_mol": {"ωB97M-V": 56.5, "PW6B95-D3(BJ)": 60.5, "PBE0-D3(BJ)": 52.7, "r²SCAN-D4": 38.1, "CCSD(T)": 61.5, "range": "23.4 kJ/mol, 43% of their mean size", "signs": "agree"}, "of_which_zero_point_kJ_mol": -2.8, "entropy_at_298_K_J_mol_K": -144.0, "parting": ["In–C 2.28 Å, order 0.65", "H–F 1.20 Å, order 0.40"], "forming": ["In–F 2.14 Å, order 0.43", "H–C 1.41 Å, order 0.45"], "charge_on_the_first_reactants_atoms_e": 0.13, "structure_Å": "In 0.00 0.00 0.00; C 0.24 -1.72 -1.48; H 0.69 -2.46 -0.80; H 0.73 -1.89 -2.46; H -0.83 -1.94 -1.65; F -1.75 0.81 0.08; F 1.03 -0.15 1.62; F 1.16 0.67 -1.67; H 0.82 -0.47 -1.77"}], "lowest_complexes_found": [{"what": "the reactants' complex", "enthalpy_over_the_free_reactants_at_298_K_kJ_mol": {"ωB97M-V": -60.9, "PW6B95-D3(BJ)": -57.2, "PBE0-D3(BJ)": -59.7, "r²SCAN-D4": -69.3, "range": "12.1 kJ/mol, 20% of their mean size", "signs": "agree"}, "entropy_at_298_K_J_mol_K": -123.3, "parting": ["In–C 2.10 Å, order 1.12", "H–F 1.00 Å, order 0.74"], "forming": ["In–F 2.34 Å, order 0.27", "H–C 3.78 Å, order 0.00"], "other_bonds_between_the_two": ["F–H 1.43 Å, order 0.21"], "charge_on_the_first_reactants_atoms_e": 0.02}]}], "rates": {"°C": [100, 200, 300, 400], "log10_rate_constant_cm3_per_molecule_and_s": {"ωB97M-V": [-21.4, -19.7, -18.5, -17.7], "PW6B95-D3(BJ)": [-21.9, -20.1, -18.9, -18.0], "PBE0-D3(BJ)": [-20.8, -19.3, -18.2, -17.4], "r²SCAN-D4": [-18.8, -17.7, -16.9, -16.3], "CCSD(T)": [-22.1, -20.2, -19.0, -18.1], "range": [3.3, 2.5, 2.1, 1.8]}, "ωB97M-V_log10_chance_per_collision": [-12.1, -10.5, -9.4, -8.5], "ωB97M-V_limited_at_300_°C_by": "a saddle", "ωB97M-V_tunnelling_factor_at_the_highest_saddle": [2.9, 1.9, 1.5, 1.4]}, "run_times": ["search over shapes, conformers and spins, with the learned potential OrbMol-v2, 4 runs (2 to 7 atoms): 9 to 21 s each on 4 vCPUs (AMD EPYC, Intel Xeon).", "ωB97X-D3(BJ) relaxations and vibrations, and single points in four functionals, in PySCF, 4 runs (2 to 7 atoms): 10 to 134 s each on 4 vCPUs (AMD EPYC).", "search for a reaction's path, with the learned potential OrbMol-v2, 2 runs (9 atoms): 163 to 290 s each on 16 vCPUs (AMD EPYC).", "ωB97X-D3(BJ) saddle search and vibrations, and single points in four functionals, in PySCF (9 atoms): 984 s on 8 vCPUs (Intel Xeon).", "ωB97X-D3(BJ) relaxation of a complex, its vibrations, and single points in four functionals, in PySCF (9 atoms): 537 s on 8 vCPUs (AMD EPYC).", "CCSD(T) in a triple-zeta basis, and MP2 in that and a quadruple-zeta one, in PySCF, 2 runs (7 to 9 atoms): 152 to 726 s each on 8 vCPUs (AMD EPYC).", "CCSD(T) in a triple-zeta basis, and MP2 in that and a quadruple-zeta one, in PySCF, 3 runs (2 to 5 atoms): 4 to 72 s each on 4 vCPUs (AMD EPYC)."]}